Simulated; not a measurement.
{"formula": "Gd6IrCl11", "space_group": "C2/m", "property": "Bader charges", "method": {"name": "r²SCAN+rVV10, with Bader's analysis of the density", "program": "our DFT code", "known_error": "In our tests on over 100 crystals, our DFT code's and VASP's mean charges of an element differed by 0.01 e in the median, and by about 0.3 e at most, in perchlorates, where our DFT code's match a calculation with all the electrons."}, "notes": ["Sites are numbered by element in the order of the structure's list, and are given only where an element's atoms differ by 0.05 e or more.", "A Bader charge is not an oxidation state: in a salt it's usually smaller, and in an alloy it also counts how the atoms share the space.", "Our own script averages the atoms' charges, and gives any maximum of the density on a bond between two like atoms of a non-metal or metalloid to those atoms.", "The values leave out spin–orbit coupling.", "The remaining notes are on the crystal's structure and ground state.", "With spin–orbit coupling a gap in r²SCAN+rVV10 is usually too narrow, so it needn't be nearer the real one than the gap without.", "r²SCAN+rVV10 can choose the wrong magnetic order, or give one to a crystal that really has none."], "caution": "The crystal's structure or ground state is in some doubt; see the notes after the results.", "values": {"mean_charges_e": {"Gd": 1.81, "Ir": -2.48, "Cl": -0.76}, "charges_of_unlike_sites_e": {"Gd1": 1.69, "Gd2": 1.87, "Cl1": -0.8, "Cl2": -0.75, "Cl3": -0.78, "Cl4": -0.74}, "mean_basin_volumes_Å3": {"Gd": 17.5, "Ir": 34.5, "Cl": 27.4}}, "structure": {"cell": {"a": 10.156, "b": 12.358, "c": 7.11, "beta": 95.04}, "sites": [["Gd", "4i", 0.1935, 0, 0.2427], ["Gd", "8j", 0.1392, 0.1544, 0.7725], ["Ir", "2a", 0, 0, 0], ["Cl", "2c", 0, 0, 0.5], ["Cl", "4i", 0.3111, 0, 0.6315], ["Cl", "8j", 0.1218, 0.2201, 0.3636], ["Cl", "8j", 0.1505, 0.3576, 0.9365]], "relaxed_in": "r²SCAN+rVV10", "starting_structure": "a guess, made by putting other elements into another crystal's structure, and relaxing or resizing it with learned potentials"}, "ground_state": {"method": "r²SCAN+rVV10", "program": "our DFT code", "energy_above_hull_meV_per_atom": 5, "magnetic_order": "antiferromagnetic"}, "notes_on_the_results": {"notes": ["The remaining notes are on the crystal's structure and ground state.", "At its size, the gap in r²SCAN+rVV10 is typically 20 to 40% too narrow, by our tests, and can be under half the real one."]}, "run_times": {"this_property": ["Our DFT code, r²SCAN+rVV10 single point with Bader charges (18 atoms, 96 k-points, spin-polarised): 5.6 min on 16 vCPUs (Intel Xeon)."]}}